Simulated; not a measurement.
{"series": "Diffusion of Mg along grain boundaries of Rh (fcc)", "what_changes": "the boundary", "about": "These values are gathered from the members' own records, and the series may have further members that aren't given here. A pair of members is compared in the methods that have both. The methods disagree on it if two put it in opposite orders, each by more than any stated margin, and it's otherwise too close to tell if one is within that margin. Signs are counted likewise. A percentage is null where the mean size is within the margin. Agreement between methods doesn't show that they're right.", "quantities": [{"quantity": "activation energy in the easiest direction, in eV", "methods_and_checks": ["r²SCAN forms and saddles in the DFT code, from a learned potential's search, with the other methods as single points on those structures, scaled to their own lattices. They're at 0 K, with one defect in a small periodic cell. Each activation energy counts from the lowest state in its own cell, so a boundary that binds the mover can have a higher one than the crystal and still carry more. H, B, C, N and O were made to travel only as interstitials. This sort missed its lab check, of activation energies in metals. Differences between guests in one metal were off by 0.41 eV, or 148% of their measured size. Differences between metals' self-diffusion were off by 0.50 eV, or 54% of their measured size. Most guests' measurements are of the triple product, which includes segregation, and were compared with the route's top over the guest in the perfect crystal. The median of three of our higher-energy boundaries stood for a polycrystal. Each was taken in its easiest direction, though a real polycrystal needs the harder ones too."], "members": [{"member": "Σ3 (111)[1-10] symmetric tilt boundary", "r²SCAN": 3.24, "PBEsol": 3.56, "RPBE": 3.0}, {"member": "Σ11 (113)[1-10] symmetric tilt boundary", "r²SCAN": 2.42, "PBEsol": 2.66, "RPBE": 2.25}, {"member": "Σ3 (112)[1-10] symmetric tilt boundary", "r²SCAN": 2.49, "PBEsol": 2.74, "RPBE": 2.32}, {"member": "Σ9 (221)[1-10] symmetric tilt boundary", "r²SCAN": 2.05, "PBEsol": 2.14, "RPBE": 1.83}, {"member": "Σ5 (001) twist boundary", "r²SCAN": 2.02, "PBEsol": 2.13, "RPBE": 1.85}, {"member": "Σ9 (114)[1-10] symmetric tilt boundary", "r²SCAN": 2.47, "PBEsol": 2.8, "RPBE": 2.31}, {"member": "Σ7 (321)[-111] symmetric tilt boundary", "r²SCAN": 1.79, "PBEsol": 1.85, "RPBE": 1.62}, {"member": "Σ5 (210)[001] symmetric tilt boundary", "r²SCAN": 2.28, "PBEsol": 2.43, "RPBE": 2.11}, {"member": "Σ5 (310)[001] symmetric tilt boundary", "note": "For Mg as an interstitial, or on a site beside an interstitial Rh atom, at the boundary: in this narrow cell it can travel through its periodic image, by a closed row of displaced atoms or by leaving a part of itself behind, which is no lone defect's route. Such forms, and the hops whose proposed paths do so, were set aside. For Mg as an interstitial, or on a site beside an interstitial Rh atom, at the boundary: its highest hop along [001] moves 7 atoms at once, by 9.7 Å in all, in a cell only 9.7 Å wide, so its barrier may depend on that width.", "r²SCAN": 1.81, "PBEsol": 1.97, "RPBE": 1.71}], "agreement": {"margin": 0.05, "all methods": {"on_each_member's_sign": {"agree": 9, "disagree": 0}, "on_each_pair's_order": {"agree": 32, "disagree": 0, "too_close_to_tell": 4}}, "PBEsol against r²SCAN": {"on_each_member's_sign": {"agree": 9, "disagree": 0}, "on_each_pair's_order": {"agree": 32, "disagree": 0, "too_close_to_tell": 4}, "mean_difference": 0.19, "mean_absolute_difference_as_percent_of_the_mean_size": 8.3, "mean_absolute_difference_in_changes_between_members_as_percent_of_their_mean_size": 23.5}, "RPBE against r²SCAN": {"on_each_member's_sign": {"agree": 9, "disagree": 0}, "on_each_pair's_order": {"agree": 32, "disagree": 0, "too_close_to_tell": 4}, "mean_difference": -0.174, "mean_absolute_difference_as_percent_of_the_mean_size": 7.6, "mean_absolute_difference_in_changes_between_members_as_percent_of_their_mean_size": 8.1}}}, {"quantity": "segregation energy of the lowest state, in eV (negative where it's bound)", "methods_and_checks": ["r²SCAN forms and saddles in the DFT code, from a learned potential's search, with the other methods as single points on those structures, scaled to their own lattices. They're at 0 K, with one defect in a small periodic cell. Each activation energy counts from the lowest state in its own cell, so a boundary that binds the mover can have a higher one than the crystal and still carry more. H, B, C, N and O were made to travel only as interstitials. This sort missed its lab check, of activation energies in metals. Differences between guests in one metal were off by 0.41 eV, or 148% of their measured size. Differences between metals' self-diffusion were off by 0.50 eV, or 54% of their measured size. Most guests' measurements are of the triple product, which includes segregation, and were compared with the route's top over the guest in the perfect crystal. The median of three of our higher-energy boundaries stood for a polycrystal. Each was taken in its easiest direction, though a real polycrystal needs the harder ones too."], "members": [{"member": "Σ3 (111)[1-10] symmetric tilt boundary", "r²SCAN": -0.1, "PBEsol": -0.11, "RPBE": -0.09}, {"member": "Σ11 (113)[1-10] symmetric tilt boundary", "r²SCAN": -0.2, "PBEsol": -0.23, "RPBE": -0.21}, {"member": "Σ3 (112)[1-10] symmetric tilt boundary", "r²SCAN": -0.16, "PBEsol": -0.23, "RPBE": -0.2}, {"member": "Σ9 (221)[1-10] symmetric tilt boundary", "r²SCAN": -0.18, "PBEsol": -0.17, "RPBE": -0.16}, {"member": "Σ5 (001) twist boundary", "r²SCAN": -0.42, "PBEsol": -0.49, "RPBE": -0.43}, {"member": "Σ9 (114)[1-10] symmetric tilt boundary", "r²SCAN": -0.65, "PBEsol": -0.7, "RPBE": -0.63}, {"member": "Σ7 (321)[-111] symmetric tilt boundary", "r²SCAN": -0.18, "PBEsol": -0.21, "RPBE": -0.18}, {"member": "Σ5 (210)[001] symmetric tilt boundary", "r²SCAN": -0.43, "PBEsol": -0.53, "RPBE": -0.46}, {"member": "Σ5 (310)[001] symmetric tilt boundary", "note": "For Mg as an interstitial, or on a site beside an interstitial Rh atom, at the boundary: in this narrow cell it can travel through its periodic image, by a closed row of displaced atoms or by leaving a part of itself behind, which is no lone defect's route. Such forms, and the hops whose proposed paths do so, were set aside. For Mg as an interstitial, or on a site beside an interstitial Rh atom, at the boundary: its highest hop along [001] moves 7 atoms at once, by 9.7 Å in all, in a cell only 9.7 Å wide, so its barrier may depend on that width.", "r²SCAN": -0.48, "PBEsol": -0.58, "RPBE": -0.5}], "agreement": {"margin": 0.05, "all methods": {"on_each_member's_sign": {"agree": 9, "disagree": 0}, "on_each_pair's_order": {"agree": 28, "disagree": 0, "too_close_to_tell": 8}}, "PBEsol against r²SCAN": {"on_each_member's_sign": {"agree": 9, "disagree": 0}, "on_each_pair's_order": {"agree": 28, "disagree": 0, "too_close_to_tell": 8}, "mean_difference": -0.05, "mean_absolute_difference_as_percent_of_the_mean_size": 16.8, "mean_absolute_difference_in_changes_between_members_as_percent_of_their_mean_size": 21.3}, "RPBE against r²SCAN": {"on_each_member's_sign": {"agree": 9, "disagree": 0}, "on_each_pair's_order": {"agree": 28, "disagree": 0, "too_close_to_tell": 8}, "mean_difference": -0.00667, "mean_absolute_difference_as_percent_of_the_mean_size": 5.7, "mean_absolute_difference_in_changes_between_members_as_percent_of_their_mean_size": 11.8}}}, {"quantity": "activation energy in the easiest direction less the perfect crystal's, in eV", "methods_and_checks": ["r²SCAN forms and saddles in the DFT code, from a learned potential's search, with the other methods as single points on those structures, scaled to their own lattices. They're at 0 K, with one defect in a small periodic cell. Each activation energy counts from the lowest state in its own cell, so a boundary that binds the mover can have a higher one than the crystal and still carry more. H, B, C, N and O were made to travel only as interstitials. This sort missed its lab check, of activation energies in metals. Differences between guests in one metal were off by 0.41 eV, or 148% of their measured size. Differences between metals' self-diffusion were off by 0.50 eV, or 54% of their measured size. Most guests' measurements are of the triple product, which includes segregation, and were compared with the route's top over the guest in the perfect crystal. The median of three of our higher-energy boundaries stood for a polycrystal. Each was taken in its easiest direction, though a real polycrystal needs the harder ones too."], "members": [{"member": "Σ3 (111)[1-10] symmetric tilt boundary", "r²SCAN": -0.36, "PBEsol": -0.37, "RPBE": -0.31}, {"member": "Σ11 (113)[1-10] symmetric tilt boundary", "r²SCAN": -1.18, "PBEsol": -1.26, "RPBE": -1.07}, {"member": "Σ3 (112)[1-10] symmetric tilt boundary", "r²SCAN": -1.1, "PBEsol": -1.19, "RPBE": -0.99}, {"member": "Σ9 (221)[1-10] symmetric tilt boundary", "r²SCAN": -1.55, "PBEsol": -1.78, "RPBE": -1.49}, {"member": "Σ5 (001) twist boundary", "r²SCAN": -1.57, "PBEsol": -1.79, "RPBE": -1.47}, {"member": "Σ9 (114)[1-10] symmetric tilt boundary", "r²SCAN": -1.13, "PBEsol": -1.12, "RPBE": -1.0}, {"member": "Σ7 (321)[-111] symmetric tilt boundary", "r²SCAN": -1.8, "PBEsol": -2.07, "RPBE": -1.7}, {"member": "Σ5 (210)[001] symmetric tilt boundary", "r²SCAN": -1.31, "PBEsol": -1.49, "RPBE": -1.2}, {"member": "Σ5 (310)[001] symmetric tilt boundary", "note": "For Mg as an interstitial, or on a site beside an interstitial Rh atom, at the boundary: in this narrow cell it can travel through its periodic image, by a closed row of displaced atoms or by leaving a part of itself behind, which is no lone defect's route. Such forms, and the hops whose proposed paths do so, were set aside. For Mg as an interstitial, or on a site beside an interstitial Rh atom, at the boundary: its highest hop along [001] moves 7 atoms at once, by 9.7 Å in all, in a cell only 9.7 Å wide, so its barrier may depend on that width.", "r²SCAN": -1.78, "PBEsol": -1.95, "RPBE": -1.61}], "agreement": {"margin": 0.05, "all methods": {"on_each_member's_sign": {"agree": 9, "disagree": 0}, "on_each_pair's_order": {"agree": 32, "disagree": 0, "too_close_to_tell": 4}}, "PBEsol against r²SCAN": {"on_each_member's_sign": {"agree": 9, "disagree": 0}, "on_each_pair's_order": {"agree": 32, "disagree": 0, "too_close_to_tell": 4}, "mean_difference": -0.138, "mean_absolute_difference_as_percent_of_the_mean_size": 10.7, "mean_absolute_difference_in_changes_between_members_as_percent_of_their_mean_size": 23.8}, "RPBE against r²SCAN": {"on_each_member's_sign": {"agree": 9, "disagree": 0}, "on_each_pair's_order": {"agree": 32, "disagree": 0, "too_close_to_tell": 4}, "mean_difference": 0.104, "mean_absolute_difference_as_percent_of_the_mean_size": 8.0, "mean_absolute_difference_in_changes_between_members_as_percent_of_their_mean_size": 8.0}}}, {"quantity": "activation energy of that mover's dilute flux in the easiest direction less the perfect crystal's, in eV (with the segregation energy counted)", "methods_and_checks": ["r²SCAN forms and saddles in the DFT code, from a learned potential's search, with the other methods as single points on those structures, scaled to their own lattices. They're at 0 K, with one defect in a small periodic cell. Each activation energy counts from the lowest state in its own cell, so a boundary that binds the mover can have a higher one than the crystal and still carry more. H, B, C, N and O were made to travel only as interstitials. This sort missed its lab check, of activation energies in metals. Differences between guests in one metal were off by 0.41 eV, or 148% of their measured size. Differences between metals' self-diffusion were off by 0.50 eV, or 54% of their measured size. Most guests' measurements are of the triple product, which includes segregation, and were compared with the route's top over the guest in the perfect crystal. The median of three of our higher-energy boundaries stood for a polycrystal. Each was taken in its easiest direction, though a real polycrystal needs the harder ones too."], "members": [{"member": "Σ3 (111)[1-10] symmetric tilt boundary", "r²SCAN": -0.46, "PBEsol": -0.48, "RPBE": -0.4}, {"member": "Σ11 (113)[1-10] symmetric tilt boundary", "r²SCAN": -1.38, "PBEsol": -1.49, "RPBE": -1.27}, {"member": "Σ3 (112)[1-10] symmetric tilt boundary", "r²SCAN": -1.27, "PBEsol": -1.42, "RPBE": -1.19}, {"member": "Σ9 (221)[1-10] symmetric tilt boundary", "r²SCAN": -1.72, "PBEsol": -1.95, "RPBE": -1.64}, {"member": "Σ5 (001) twist boundary", "r²SCAN": -1.99, "PBEsol": -2.28, "RPBE": -1.9}, {"member": "Σ9 (114)[1-10] symmetric tilt boundary", "r²SCAN": -1.78, "PBEsol": -1.82, "RPBE": -1.63}, {"member": "Σ7 (321)[-111] symmetric tilt boundary", "r²SCAN": -1.98, "PBEsol": -2.27, "RPBE": -1.88}, {"member": "Σ5 (210)[001] symmetric tilt boundary", "r²SCAN": -1.74, "PBEsol": -2.01, "RPBE": -1.67}, {"member": "Σ5 (310)[001] symmetric tilt boundary", "note": "For Mg as an interstitial, or on a site beside an interstitial Rh atom, at the boundary: in this narrow cell it can travel through its periodic image, by a closed row of displaced atoms or by leaving a part of itself behind, which is no lone defect's route. Such forms, and the hops whose proposed paths do so, were set aside. For Mg as an interstitial, or on a site beside an interstitial Rh atom, at the boundary: its highest hop along [001] moves 7 atoms at once, by 9.7 Å in all, in a cell only 9.7 Å wide, so its barrier may depend on that width.", "r²SCAN": -2.26, "PBEsol": -2.53, "RPBE": -2.1}], "agreement": {"margin": 0.05, "all methods": {"on_each_member's_sign": {"agree": 9, "disagree": 0}, "on_each_pair's_order": {"agree": 32, "disagree": 1, "too_close_to_tell": 3}}, "PBEsol against r²SCAN": {"on_each_member's_sign": {"agree": 9, "disagree": 0}, "on_each_pair's_order": {"agree": 32, "disagree": 1, "too_close_to_tell": 3}, "mean_difference": -0.186, "mean_absolute_difference_as_percent_of_the_mean_size": 11.5, "mean_absolute_difference_in_changes_between_members_as_percent_of_their_mean_size": 21.4}, "RPBE against r²SCAN": {"on_each_member's_sign": {"agree": 9, "disagree": 0}, "on_each_pair's_order": {"agree": 32, "disagree": 0, "too_close_to_tell": 4}, "mean_difference": 0.1, "mean_absolute_difference_as_percent_of_the_mean_size": 6.2, "mean_absolute_difference_in_changes_between_members_as_percent_of_their_mean_size": 6.8}}}]}